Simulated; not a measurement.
{"series": "A film of HfO₂, 8 cation planes thick, at the polar bulk's lattice, between O-ended RuO₂(100) electrodes", "what_changes": "the film's phase, on a face of the fluorite's cube", "about": "These values are gathered from the members' own records, and the series may have further members that aren't given here. A pair of members is compared in the methods that have both. The methods disagree on it if two put it in opposite orders, each by more than any stated margin, and it's otherwise too close to tell if one is within that margin. Signs are counted likewise. A percentage is null where the mean size is within the margin. Agreement between methods doesn't show that they're right.", "quantities": [{"quantity": "the mean of the two faces' electron barriers, with HSE06's band edges, in eV", "methods_and_checks": ["Each is a shorted, periodic stack at 0 K, relaxed in r²SCAN+rVV10 in VASP from one domain, with interfaces that the learned potential PET-MAD proposed. The other methods are single points on that structure. The electrodes are strained onto the film, by amounts and in cells that can differ between members. An alloy is one ordered arrangement. A stack with an electrode of pure Fe, Co or Ni has collinear spin, and any other has no spin, even if it's magnetic. A barrier is the distance from the Fermi level to the film's band edge, extrapolated to its outermost cations along the straight line of the electrostatic potential at its middle's atoms, whose slope is the field. In a polar (001) fluorite that line is fitted with a tail from each face, which falls to 31% a plane, so its field is the one that the middle would have without the faces' distortions. The values with HSE06's edges are r²SCAN+rVV10's, moved by HSE06's shift of the edge in the film's bulk, so for one bulk their changes are r²SCAN+rVV10's own. These ideal interfaces miss our marks against measured ones, which are rough, oxidised and full of defects. Our 52 barriers with HSE06's edges are a mean of 0.6 eV (28%) off, counting three that we couldn't calculate as wholly wrong, and their changes between electrodes 0.47 eV (94%), with 71% of signs right. In GaN the Fermi level always came out too near the valence band, by up to 1.2 eV. In our own tests, HSE06 in the whole stack differed from its edges alone by a mean of 0.15 eV, and by up to 0.7 (25%). An electrode twice as thick moved two stacks' barriers by up to 0.07 eV (3%), and Quantum ESPRESSO matched VASP's PBEsol barriers to a mean of 0.01 eV (under 1%). Faces of nearly the same energy can have very different barriers, and the search can miss a lower one. Between HfO₂, Hf₀.₅Zr₀.₅O₂ and ZrO₂ on one electrode, beyond the usual shift between those films, 30% of the barriers differed by over 0.25 eV (14% of their mean), and the worst by 2.5 eV, which can reverse the change on switching. So such a difference may come from the face that was found, and not from the film or electrode."], "members": [{"member": "monoclinic (P2₁/c)", "note": "The film is reconstructed at a face, which can move a barrier by several tenths of an eV. It has doubts on spin.", "HSE06's edges on r²SCAN+rVV10's line-up": 3.47}, {"member": "polar (Pca2₁)", "note": "The film is reconstructed at a face, which can move a barrier by several tenths of an eV. It has doubts on spin.", "HSE06's edges on r²SCAN+rVV10's line-up": 3.65}]}, {"quantity": "the mean of the two faces' electron barriers, in eV", "methods_and_checks": ["Each is a shorted, periodic stack at 0 K, relaxed in r²SCAN+rVV10 in VASP from one domain, with interfaces that the learned potential PET-MAD proposed. The other methods are single points on that structure. The electrodes are strained onto the film, by amounts and in cells that can differ between members. An alloy is one ordered arrangement. A stack with an electrode of pure Fe, Co or Ni has collinear spin, and any other has no spin, even if it's magnetic. A barrier is the distance from the Fermi level to the film's band edge, extrapolated to its outermost cations along the straight line of the electrostatic potential at its middle's atoms, whose slope is the field. In a polar (001) fluorite that line is fitted with a tail from each face, which falls to 31% a plane, so its field is the one that the middle would have without the faces' distortions. These ideal interfaces miss our marks against measured ones, which are rough, oxidised and full of defects. Our 52 barriers with HSE06's edges are a mean of 0.6 eV (28%) off, counting three that we couldn't calculate as wholly wrong, and their changes between electrodes 0.47 eV (94%), with 71% of signs right. In GaN the Fermi level always came out too near the valence band, by up to 1.2 eV. In our own tests, HSE06 in the whole stack differed from its edges alone by a mean of 0.15 eV, and by up to 0.7 (25%). An electrode twice as thick moved two stacks' barriers by up to 0.07 eV (3%), and Quantum ESPRESSO matched VASP's PBEsol barriers to a mean of 0.01 eV (under 1%). Faces of nearly the same energy can have very different barriers, and the search can miss a lower one. Between HfO₂, Hf₀.₅Zr₀.₅O₂ and ZrO₂ on one electrode, beyond the usual shift between those films, 30% of the barriers differed by over 0.25 eV (14% of their mean), and the worst by 2.5 eV, which can reverse the change on switching. So such a difference may come from the face that was found, and not from the film or electrode."], "members": [{"member": "monoclinic (P2₁/c)", "note": "The film is reconstructed at a face, which can move a barrier by several tenths of an eV. It has doubts on spin.", "r²SCAN+rVV10": 3.07, "PBEsol": 2.59, "LDA": 2.52, "RPBE": 2.78, "TASK": 3.7}, {"member": "polar (Pca2₁)", "note": "The film is reconstructed at a face, which can move a barrier by several tenths of an eV. It has doubts on spin.", "r²SCAN+rVV10": 3.23, "PBEsol": 2.78, "LDA": 2.7, "RPBE": 2.96, "TASK": 3.87}], "agreement": {"margin": 0.05, "all methods": {"on_each_member's_sign": {"agree": 2, "disagree": 0}, "on_each_pair's_order": {"agree": 1, "disagree": 0}}, "PBEsol against r²SCAN+rVV10": {"on_each_member's_sign": {"agree": 2, "disagree": 0}, "on_each_pair's_order": {"agree": 1, "disagree": 0}, "mean_difference": -0.465, "mean_absolute_difference_as_percent_of_the_mean_size": 14.8, "mean_absolute_difference_in_changes_between_members_as_percent_of_their_mean_size": 18.7}, "LDA against r²SCAN+rVV10": {"on_each_member's_sign": {"agree": 2, "disagree": 0}, "on_each_pair's_order": {"agree": 1, "disagree": 0}, "mean_difference": -0.54, "mean_absolute_difference_as_percent_of_the_mean_size": 17.1, "mean_absolute_difference_in_changes_between_members_as_percent_of_their_mean_size": 12.5}, "RPBE against r²SCAN+rVV10": {"on_each_member's_sign": {"agree": 2, "disagree": 0}, "on_each_pair's_order": {"agree": 1, "disagree": 0}, "mean_difference": -0.28, "mean_absolute_difference_as_percent_of_the_mean_size": 8.9, "mean_absolute_difference_in_changes_between_members_as_percent_of_their_mean_size": 12.5}, "TASK against r²SCAN+rVV10": {"on_each_member's_sign": {"agree": 2, "disagree": 0}, "on_each_pair's_order": {"agree": 1, "disagree": 0}, "mean_difference": 0.635, "mean_absolute_difference_as_percent_of_the_mean_size": 20.2, "mean_absolute_difference_in_changes_between_members_as_percent_of_their_mean_size": 6.2}}}]}